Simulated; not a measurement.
{"formula": "Eu4Pa3O12", "space_group": "P1", "property": "magnetic ground state among collinear orders", "method": {"name": "r²SCAN", "program": "dft", "known_error": "On compounds whose moments are Eu's in our tests, it told rightly whether a magnet has a net moment or is an antiferromagnet in 40 of 65, gave a net moment to 25 of the 51 antiferromagnets, and gave moments to all 6 that have no magnetic order. Its competing phases and elements may have used any of our builds. Put on one zero, their energies agreed within 0.13 meV per atom in nine of ten, but about one magnetic run in fifty ended in another state."}, "notes": ["The moments are spins alone, and a site's is that within a sphere whose radius is about 0.4 of its atom's shortest bond.", "A label such as Eu1 counts that element's sites, in the structure's order.", "The values with spin–orbit coupling rest on a further run, with no atom moved and the spins started along c. All the others leave it out.", "The polarisation is averaged over about 0.1 eV.", "Few compounds of Pa have been made, so a missing competing phase is likelier than usual.", "r²SCAN can make the volume of a compound of divalent Eu 5% too small.", "r²SCAN can choose the wrong magnetic order in a metal."], "caution": "Some of these results are doubtful; see the notes after them.", "structure": {"cell": {"a": 6.676, "b": 6.783, "c": 6.804, "alpha": 99.51, "beta": 100.03, "gamma": 98.41}, "sites": [["Eu", "1a", 0, 0, 0], ["Eu", "1a", 0.0908, 0.2555, 0.5692], ["Eu", "1a", 0.2527, 0.5546, 0.099], ["Eu", "1a", 0.7908, 0.7201, 0.3951], ["Pa", "1a", 0.3978, 0.8564, 0.7009], ["Pa", "1a", 0.5337, 0.1589, 0.3053], ["Pa", "1a", 0.701, 0.464, 0.8452], ["O", "1a", 0.0919, 0.9134, 0.6343], ["O", "1a", 0.2494, 0.2619, 0.28], ["O", "1a", 0.35, 0.5473, 0.7692], ["O", "1a", 0.3611, 0.944, 0.0179], ["O", "1a", 0.4493, 0.8157, 0.3879], ["O", "1a", 0.4847, 0.1745, 0.6534], ["O", "1a", 0.5823, 0.4097, 0.1193], ["O", "1a", 0.7033, 0.7864, 0.7622], ["O", "1a", 0.7724, 0.4187, 0.5331], ["O", "1a", 0.8073, 0.0541, 0.2852], ["O", "1a", 0.9336, 0.6732, 0.0876], ["O", "1a", 0.9545, 0.3017, 0.8801]], "relaxed_in": "r²SCAN", "starting_structure": "a guess, made by putting other elements into another crystal's structure, and relaxing or resizing it with learned potentials"}, "values": {"magnetic_order": "ferromagnetic", "kind_of_order_is_decided_in_this_method": false, "net_moment_μB_per_formula_unit": 27.0, "magnetisation_T": 1.07, "site_moments_μB": {"Eu1": 6.43, "Eu2": 6.47, "Eu3": 6.47, "Eu4": 6.45, "Pa1": 0.06, "Pa2": 0.07, "Pa3": 0.1, "O1": -0.03, "O2": -0.03, "O11": -0.05, "O12": -0.04}, "spin_polarisation_at_fermi_level_percent": 100, "whole_band_gap_of_the_insulating_spin_eV": 3.8, "with_spin_orbit": {"sizes_of_spin_moments_μB": {"Eu": 6.42}, "net_spin_moment_μB_per_formula_unit": 26.88}, "without_it_on_the_same_k_points": {"sizes_of_spin_moments_μB": {"Eu": 6.45}, "net_spin_moment_μB_per_formula_unit": 27.0}, "list_of_orders": [{"order": "parallel spins", "energy_meV_per_magnetic_atom": 0}, {"order": "spins opposed in all of the Eu3–Eu4 pairs at 3.71 Å, none of the Eu2–Eu3 pairs at 3.72 Å and none of the Eu1–Eu3 pairs at 3.77 Å", "energy_meV_per_magnetic_atom": 2.4}, {"order": "spins opposed in none of the Eu3–Eu4 pairs at 3.71 Å, none of the Eu2–Eu3 pairs at 3.72 Å and all of the Eu1–Eu3 pairs at 3.77 Å", "energy_meV_per_magnetic_atom": 2.6}]}, "ground_state": {"method": "r²SCAN", "program": "dft", "energy_above_hull_meV_per_atom": 0}, "notes_on_the_results": {"notes": ["By their coarse meshes of k-points, the list's energies can be several meV off.", "The magnetic order is undecided, since the lowest states are too close to rank with confidence. One of them has opposed spins and no net moment, and the values are for another.", "This is the lowest state found from 34 collinear starts. The list's distances and energies, per Eu, are from rougher runs with fewer k-points, on the structure relaxed from parallel spins. With the full k-points, and relaxed only where that promised a gain, the best other state lies 2.4 meV per Eu higher. The list leaves out further states, from +2.7 up.", "It is a half-metal, with its gap in the minority spin. r²SCAN puts europium's filled 4f states too high, which often closes a gap, and then makes its magnetic order and spin polarisation unreliable. In that functional the crystal's electrons nearly fill whole bands, so the real one may well be a semiconductor."]}}